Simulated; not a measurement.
{"material": "R-3m MgAl₂Se₄(0001) on I222 Ag₂BaSnS₄(010)", "family": "junctions of semiconductors and insulators", "design": {"substrate": "Ag2BaSnS4", "film": "MgAl2Se4", "fit": 1}, "method": "One abrupt interface between two stoichiometric slabs in vacuum, at 0 K, with the film strained to the substrate. Indices are on the axes of each space group's standard setting. Each crystal was relaxed beforehand in r²SCAN+rVV10 in VASP. The learned potential PET-MAD ranked its faces and endings, and with D3 chose the arrangement, and but for magnetic metals and some other magnets set the film's thinning and inner displacements and each slab's far face, which DFT holds as they are. r²SCAN+rVV10 in our DFT code (PAW, 480 eV, dipole correction) relaxed up to 6 Å on each side of the interface, and the same atoms of each slab alone, for up to three pairs of endings. The values are those of the pair with the highest work of separation less the cost of its two cuts, which is the potential's less what the bare slabs gain in DFT. Band edges are those of the unstrained bulk crystals in HSE06, plus any spin–orbit shift from r²SCAN in VASP, lined up by the atoms' potentials in each slab's middle, and followed to the interface along any field there.", "check_against_measurements": {"summary": "The valence offsets were compared with published measurements on 103 pairs, whatever face was measured, and the conduction offsets on 40, many of them derived from measured gaps. They were 0.91 and 0.93 eV off (root mean square). Half of the valence offsets were within 0.38 eV, but 19 missed by over 1 eV, and the worst by 3.9 eV. Sorted afterwards, those with a face that is said to be made neutral by a partly filled plane, or with a warning of a field, did no better than predicting no change, and those with a gap of over 6 eV were about 1.2 eV off. The work and the dipole are unchecked. About a fifth of the library was added after this comparison: most of its magnets, ordered alloys and semimetals, every crystal of over 24 atoms, and those with Pr, Nd or a noble gas.", "properties": {"valence offset": {"bar": "missed, with a mean error in a change of 0.92 eV, against a bar of 0.35 and 1.76 for predicting no change", "least_change_taken_as_resolved": "0.95 eV"}, "conduction offset": {"bar": "missed, with a mean error in a change of 0.70 eV, against a bar of 0.35 and 1.42 for predicting no change", "least_change_taken_as_resolved": "0.95 eV"}}}, "known_limit": "Our DFT code often warns that a k-mesh, which is shifted off Γ, lacks the crystal's symmetry. For 107 bulk crystals with that warning, the HSE06 gaps were within 0.1 eV of VASP's. Its effect on the slabs is untested.", "warnings": ["Nothing tests how far the two crystals would react in time, or whether this interface could be grown. Other faces, endings or oxygen contents can give very different values."], "substrate": {"formula": "Ag2BaSnS4", "space_group": "I222", "lattice_lengths_A": [6.845, 7.15, 8.089], "face": "(010)", "cells_in_the_ending": 1, "outer_planes_before_relaxing": "S₂, Ag₂BaSn at 1.4 Å, S₂ at 2.8 Å", "on_the_relaxed_bare_face": "each element's outermost atom lies at a depth of 0.0 Å for S, 1.3 Å for Sn, 1.4 Å for Ag and 1.5 Å for Ba", "hse06_gap_eV": 1.32, "r2scan_rvv10_gap_without_spin_orbit_coupling_eV": 0.72, "spin_orbit_coupling_included": true, "bare_ionisation_energy_eV": 5.44, "bare_electron_affinity_eV": 4.12}, "film": {"formula": "MgAl2Se4", "space_group": "R-3m", "lattice_lengths_A": [3.874, 3.874, 38.571], "face": "(0001)", "cells_in_the_ending": 1, "outer_planes_before_relaxing": "Se, Al at 1.1 Å", "on_the_relaxed_bare_face": "each element's outermost atom lies at a depth of 0.0 Å for Se, 1.0 Å for Al and 4.7 Å for Mg", "note": "The lattice lengths are the unstrained crystal's, and the bare levels the strained film's.", "hse06_gap_eV": 1.96, "r2scan_rvv10_gap_without_spin_orbit_coupling_eV": 1.75, "spin_orbit_coupling_included": true, "bare_ionisation_energy_eV": 5.51, "bare_electron_affinity_eV": 3.55}, "fit": "4 cells of MgAl₂Se₄(0001) on 1 of Ag₂BaSnS₄(010), with [10-10] along [100], in 55.4 Å² and 112 atoms; the film is strained by +4.4% and +2.0% in the plane and −1.6% along its normal", "values": {"valence_offset_eV": -0.25, "conduction_offset_eV": 0.39, "work_of_separation_J_per_m2": 0.2, "shortest_distance_across_A": 3.57, "interface_dipole_eV": -0.19, "alignment": "straddling (type I), with the lower conduction edge in Ag₂BaSnS₄ and the higher valence edge in Ag₂BaSnS₄"}, "standard_errors": {}, "definitions": {"valence_offset_eV": "The film's valence edge less the substrate's.", "conduction_offset_eV": "The film's conduction edge less the substrate's.", "work_of_separation_J_per_m2": "The energy to part the interface into two relaxed slabs, with the film still strained.", "shortest_distance_across_A": "The shortest distance between an atom of the substrate and one of the film.", "interface_dipole_eV": "How far joining raises the film's levels against the substrate's, from where a common vacuum level puts them."}, "search": ["the learned potential PET-MAD, with D3's dispersion, relaxed 32 placings, and has a work of separation of 0.20 J/m² for this one", "Ag₂BaSnS₄ ends, before relaxing and in one cell of its face, in S₂, Ag₂BaSn at 1.4 Å, S₂ at 2.8 Å", "MgAl₂Se₄ ends, before relaxing and in one cell of its face, in Se, Al at 1.1 Å"], "other_endings": [], "bonding": "shortest distance across 3.57 Å (Se–S, the film's atom first); contacts within 1.17 times their covalent radii and 0.7 Å of both atoms' shortest: none", "structure": {"cell_A": [[6.845, 0.0, 0.0], [0.0, 8.089, 0.0], [0.0, 0.0, 64.0]], "symbols": "S S Ag Ag Ba Sn S S S S Ag Ag Ba Sn S S S S Ag Ag Ba Sn S S S S Ag Ag Ba Sn S S S S Ag Ag Ba Sn S S S S Ag Ag Ba Sn S S S S Ag Ag Ba Sn S S Se Al Se Mg Se Al Se Se Al Se Mg Se Al Se Se Al Se Mg Se Al Se Se Al Se Mg Se Al Se Se Al Se Mg Se Al Se Se Al Se Mg Se Al Se Se Al Se Mg Se Al Se Se Al Se Mg Se Al Se", "substrate_atoms": 56, "positions_from_the_learned_potential_A": [[4.74, 2.49, 7.39], [2.1, 5.6, 7.38], [0.14, 5.5, 8.8], [6.71, 2.59, 8.79], [3.42, 8.09, 8.92], [3.42, 4.05, 8.64], [1.96, 2.68, 10.05], [4.89, 5.41, 10.05], [1.41, 6.71, 11.05], [5.44, 1.39, 11.04], [3.4, 1.52, 12.4], [3.45, 6.56, 12.39], [0.0, 4.05, 12.37], [6.84, 0.0, 12.41], [5.45, 6.71, 13.8], [1.39, 1.38, 13.8], [4.81, 2.67, 14.59], [2.03, 5.42, 14.59], [0.0, 5.57, 15.99], [0.0, 2.52, 15.99], [3.42, 0.0, 15.99], [3.42, 4.04, 15.99], [2.03, 2.67, 17.38], [4.81, 5.42, 17.38], [1.39, 6.71, 18.17], [5.45, 1.38, 18.17], [3.42, 1.52, 19.56], [3.42, 6.57, 19.56], [0.0, 4.04, 19.56], [0.0, 0.0, 19.56], [5.45, 6.71, 20.95], [1.39, 1.38, 20.95], [4.81, 2.67, 21.74], [2.03, 5.42, 21.74], [0.0, 5.57, 23.14], [0.0, 2.52, 23.14], [3.42, 0.0, 23.14], [3.42, 4.04, 23.14], [2.03, 2.67, 24.53], [4.81, 5.42, 24.53], [1.39, 6.71, 25.32], [5.45, 1.38, 25.32], [3.45, 1.51, 26.73], [3.41, 6.57, 26.72], [6.84, 4.05, 26.74], [6.84, 8.09, 26.71], [5.43, 6.71, 28.09], [1.41, 1.38, 28.08], [4.87, 2.66, 29.05], [1.96, 5.43, 29.05], [6.75, 5.5, 30.34], [0.09, 2.58, 30.32], [3.42, 8.09, 30.26], [3.42, 4.04, 30.44], [2.07, 2.52, 31.69], [4.76, 5.57, 31.7], [1.3, 8.04, 56.62], [2.43, 6.01, 55.61], [2.36, 6.02, 53.32], [1.23, 8.04, 51.92], [3.53, 8.04, 50.53], [0.08, 6.02, 48.24], [1.21, 8.04, 47.24], [3.54, 8.04, 43.96], [1.25, 8.04, 42.96], [1.22, 8.04, 40.67], [0.09, 6.02, 39.27], [2.39, 6.03, 37.89], [2.32, 6.01, 35.6], [0.05, 6.02, 34.59], [1.3, 3.99, 56.62], [2.43, 1.97, 55.61], [2.36, 1.97, 53.32], [1.23, 4.0, 51.92], [3.53, 4.0, 50.53], [0.08, 1.98, 48.24], [1.21, 4.0, 47.24], [3.54, 4.0, 43.96], [1.25, 4.0, 42.96], [1.22, 4.0, 40.67], [0.09, 1.97, 39.27], [2.38, 1.96, 37.88], [2.31, 1.98, 35.58], [0.01, 1.97, 34.59], [4.72, 1.97, 56.62], [5.86, 8.04, 55.61], [5.78, 8.04, 53.32], [4.66, 1.97, 51.92], [0.11, 1.97, 50.53], [3.5, 8.04, 48.24], [4.63, 1.98, 47.24], [0.12, 1.98, 43.96], [4.67, 1.98, 42.96], [4.64, 1.97, 40.67], [3.52, 8.04, 39.27], [5.81, 8.04, 37.88], [5.75, 8.04, 35.59], [3.45, 8.04, 34.57], [4.72, 6.01, 56.62], [5.86, 3.99, 55.61], [5.78, 3.99, 53.32], [4.66, 6.02, 51.92], [0.11, 6.02, 50.53], [3.5, 4.0, 48.24], [4.63, 6.02, 47.24], [0.12, 6.02, 43.96], [4.67, 6.02, 42.96], [4.64, 6.02, 40.67], [3.52, 4.0, 39.27], [5.82, 4.0, 37.89], [5.74, 4.0, 35.6], [3.45, 3.99, 34.63]], "relaxed_positions_A": [[4.74, 2.49, 7.39], [2.1, 5.6, 7.38], [0.14, 5.5, 8.8], [6.71, 2.59, 8.79], [3.42, 8.09, 8.92], [3.42, 4.05, 8.64], [1.96, 2.68, 10.05], [4.89, 5.41, 10.05], [1.41, 6.71, 11.05], [5.44, 1.39, 11.04], [3.4, 1.52, 12.4], [3.45, 6.56, 12.39], [0.0, 4.05, 12.37], [6.84, 0.0, 12.41], [5.45, 6.71, 13.8], [1.39, 1.38, 13.8], [4.81, 2.67, 14.59], [2.03, 5.42, 14.59], [0.0, 5.57, 15.99], [0.0, 2.52, 15.99], [3.42, 0.0, 15.99], [3.42, 4.04, 15.99], [2.03, 2.67, 17.38], [4.81, 5.42, 17.38], [1.39, 6.71, 18.17], [5.45, 1.38, 18.17], [3.42, 1.52, 19.56], [3.42, 6.57, 19.56], [0.0, 4.04, 19.56], [0.0, 0.0, 19.56], [5.45, 6.71, 20.95], [1.39, 1.38, 20.95], [4.81, 2.67, 21.74], [2.03, 5.42, 21.74], [0.0, 5.57, 23.14], [0.0, 2.52, 23.14], [3.42, 0.0, 23.14], [3.42, 4.04, 23.14], [2.03, 2.67, 24.53], [4.81, 5.42, 24.53], [1.39, 6.71, 25.32], [5.45, 1.38, 25.32], [3.45, 1.51, 26.73], [3.41, 6.57, 26.72], [6.84, 4.05, 26.74], [6.84, 8.09, 26.71], [5.43, 6.71, 28.09], [1.41, 1.38, 28.08], [4.87, 2.66, 29.05], [1.96, 5.43, 29.05], [6.75, 5.5, 30.34], [0.09, 2.58, 30.32], [3.42, 8.09, 30.26], [3.42, 4.04, 30.44], [2.07, 2.52, 31.69], [4.76, 5.57, 31.7], [1.3, 8.04, 56.62], [2.43, 6.01, 55.61], [2.36, 6.02, 53.32], [1.23, 8.04, 51.92], [3.53, 8.04, 50.53], [0.08, 6.02, 48.24], [1.21, 8.04, 47.24], [3.54, 8.04, 43.96], [1.25, 8.04, 42.96], [1.22, 8.04, 40.67], [0.09, 6.02, 39.27], [2.39, 6.03, 37.89], [2.32, 6.01, 35.6], [0.05, 6.02, 34.59], [1.3, 3.99, 56.62], [2.43, 1.97, 55.61], [2.36, 1.97, 53.32], [1.23, 4.0, 51.92], [3.53, 4.0, 50.53], [0.08, 1.98, 48.24], [1.21, 4.0, 47.24], [3.54, 4.0, 43.96], [1.25, 4.0, 42.96], [1.22, 4.0, 40.67], [0.09, 1.97, 39.27], [2.38, 1.96, 37.88], [2.31, 1.98, 35.58], [0.01, 1.97, 34.59], [4.72, 1.97, 56.62], [5.86, 8.04, 55.61], [5.78, 8.04, 53.32], [4.66, 1.97, 51.92], [0.11, 1.97, 50.53], [3.5, 8.04, 48.24], [4.63, 1.98, 47.24], [0.12, 1.98, 43.96], [4.67, 1.98, 42.96], [4.64, 1.97, 40.67], [3.52, 8.04, 39.27], [5.81, 8.04, 37.88], [5.75, 8.04, 35.59], [3.45, 8.04, 34.57], [4.72, 6.01, 56.62], [5.86, 3.99, 55.61], [5.78, 3.99, 53.32], [4.66, 6.02, 51.92], [0.11, 6.02, 50.53], [3.5, 4.0, 48.24], [4.63, 6.02, 47.24], [0.12, 6.02, 43.96], [4.67, 6.02, 42.96], [4.64, 6.02, 40.67], [3.52, 4.0, 39.27], [5.82, 4.0, 37.89], [5.74, 4.0, 35.6], [3.45, 3.99, 34.63]], "largest_force_eV_per_A": 0.07}, "run_times": ["structure search with the learned potential PET-MAD and D3 (112 atoms): 168 s on 16 vCPUs (AMD EPYC).", "r²SCAN+rVV10 potentials and edges of a bulk crystal in our DFT code, 2 runs (7 to 8 atoms): 7 to 10 s each on 16 vCPUs (AMD EPYC).", "HSE06 band edges of a bulk crystal in our DFT code, 2 runs (7 to 8 atoms): 9 to 10 s each on 16 vCPUs (AMD EPYC).", "r²SCAN+rVV10 relaxation of a slab in our DFT code, 3 runs (56 to 112 atoms): 25 to 94 s each on 16 vCPUs (Intel Xeon).", "r²SCAN+rVV10 single point of a slab in our DFT code, 3 runs (56 to 112 atoms): 75 to 281 s each on 16 vCPUs (Intel Xeon)."]}